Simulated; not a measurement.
{"formula": "V4MoS8", "space_group": "P6_3/mmc", "property": "Bader charges", "method": {"name": "r²SCAN, with Bader's analysis of the density", "program": "our DFT code", "known_error": "In our tests on over 100 crystals, our DFT code's and VASP's mean charges of an element differed by 0.01 e in the median, and by about 0.3 e at most, in perchlorates, where our DFT code's match a calculation with all the electrons."}, "notes": ["Sites are numbered by element in the order of the structure's list, and are given only where an element's atoms differ by 0.05 e or more.", "A Bader charge is not an oxidation state: in a salt it's usually smaller, and in an alloy it also counts how the atoms share the space.", "Our own script averages the atoms' charges, and gives any maximum of the density on a bond between two like atoms of a non-metal or metalloid to those atoms.", "Electrons between the atoms, as in an electride, count as an atom's unless the density has a maximum there.", "The remaining notes are on the crystal's structure and ground state.", "Without a U, r²SCAN can turn an insulating sulfide or selenide with moments into a metal, as r²SCAN did GaV₄S₈ in our tests, though most such metals had no gap in HSE06 either.", "r²SCAN can give a metal moments that are too large, or that the real one lacks, and can choose the wrong order."], "caution": "The crystal's structure or ground state is in some doubt; see the notes after the results.", "structure": {"cell": {"a": 6.437, "c": 12.025}, "sites": [["Mo", "2a", 0, 0, 0], ["V", "2b", 0, 0, 0.25], ["V", "6h", 0.4919, 0.9838, 0.25], ["S", "4f", "1/3", "2/3", 0.1248], ["S", "12k", 0.1675, 0.335, 0.6298]], "relaxed_in": "r²SCAN", "starting_structure": "a guess, made by putting other elements into a known structure and scaling its cell"}, "values": {"mean_charges_e": {"V": 1.41, "Mo": 1.45, "S": -0.89}, "charges_of_unlike_sites_e": {"S1": -0.82, "S2": -0.91}, "mean_basin_volumes_Å3": {"Mo": 13.5, "V": 9.3, "S": 20.7}}, "ground_state": {"method": "r²SCAN", "program": "our DFT code", "energy_above_hull_meV_per_atom": 128, "magnetic_order": "ferrimagnetic", "kind_of_order_is_decided_in_this_method": false}, "notes_on_the_results": {"notes": ["The remaining notes are on the crystal's structure and ground state.", "The magnetic order is undecided, since the lowest states are too close to rank with confidence.", "In its magnetic order, a distortion shifts atoms by up to 0.01 Å, which is averaged out in the structure that is given."]}, "run_times": {"this_property": ["Our DFT code, r²SCAN single point with Bader charges (26 atoms, 256 k-points, spin-polarised): 6.1 min on 16 vCPUs (AMD EPYC)."]}}